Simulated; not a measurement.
{"material": "I-42m Cu₂CdGeSe₄(001) on I4mm BaSrTi₂O₆(110) [perovskite (100)]", "family": "junctions of semiconductors and insulators", "design": {"substrate": "BaSrTi2O6", "film": "Cu2CdGeSe4", "fit": 1}, "method": "One abrupt interface between two stoichiometric slabs in vacuum, at 0 K, with the film strained to the substrate. Indices are on the axes of each space group's standard setting. Each crystal was relaxed beforehand in r²SCAN+rVV10 in VASP. The learned potential PET-MAD ranked its faces and endings, and with D3 chose the arrangement, and but for magnetic metals and some other magnets set the film's thinning and inner displacements and each slab's far face, which DFT holds as they are. r²SCAN+rVV10 in our DFT code (PAW, 480 eV, dipole correction) relaxed up to 6 Å on each side of the interface, and the same atoms of each slab alone, for up to three pairs of endings. The values are those of the pair with the highest work of separation less the cost of its two cuts, which is the potential's less what the bare slabs gain in DFT. Band edges are those of the unstrained bulk crystals in HSE06, plus any spin–orbit shift from r²SCAN in VASP, lined up by the atoms' potentials in each slab's middle, and followed to the interface along any field there.", "check_against_measurements": {"summary": "The valence offsets were compared with published measurements on 103 pairs, whatever face was measured, and the conduction offsets on 40, many of them derived from measured gaps. They were 0.91 and 0.93 eV off (root mean square). Half of the valence offsets were within 0.38 eV, but 19 missed by over 1 eV, and the worst by 3.9 eV. Sorted afterwards, those with a face that is said to be made neutral by a partly filled plane, or with a warning of a field, did no better than predicting no change, and those with a gap of over 6 eV were about 1.2 eV off. The work and the dipole are unchecked. About a fifth of the library was added after this comparison: most of its magnets, ordered alloys and semimetals, every crystal of over 24 atoms, and those with Pr, Nd or a noble gas.", "properties": {"valence offset": {"bar": "missed, with a mean error in a change of 0.92 eV, against a bar of 0.35 and 1.76 for predicting no change", "least_change_taken_as_resolved": "0.95 eV"}, "conduction offset": {"bar": "missed, with a mean error in a change of 0.70 eV, against a bar of 0.35 and 1.42 for predicting no change", "least_change_taken_as_resolved": "0.95 eV"}}}, "warnings": ["BaSrTi₂O₆ is a small ordered cell, which stands for a crystal whose mixed atoms are usually disordered. Its gap and band edges may differ from a random one's by a few tenths of an eV.", "Nothing tests how far the two crystals would react in time, or whether this interface could be grown. Other faces, endings or oxygen contents can give very different values."], "caution": "Some of these results are doubtful; see the notes after them.", "substrate": {"formula": "BaSrTi2O6", "space_group": "I4mm", "lattice_lengths_A": [5.577, 5.577, 7.928], "face": "(110)", "cells_in_the_ending": 1, "outer_planes_before_relaxing": "Ti₂O₄, BaSrO₂ at 2.0 Å", "on_the_relaxed_bare_face": "each element's outermost atom lies at a depth of 0.0 Å for O, 0.1 Å for Ti, 1.8 Å for Sr and 1.9 Å for Ba", "hse06_gap_eV": 3.31, "r2scan_rvv10_gap_without_spin_orbit_coupling_eV": 2.23, "spin_orbit_coupling_included": true, "bare_ionisation_energy_eV": 7.32, "bare_electron_affinity_eV": 4.01}, "film": {"formula": "Cu2CdGeSe4", "space_group": "I-42m", "lattice_lengths_A": [5.754, 5.754, 11.037], "face": "(001)", "cells_in_the_ending": 1, "outer_planes_before_relaxing": "Cu, Se₂ at 1.3 Å, CdGe at 2.8 Å (the cut goes through a plane of Cu₂, and leaves it partly filled, with Cu)", "on_the_relaxed_bare_face": "each element's outermost atom lies at a depth of 0.0 Å for Cu, 0.1 Å for Se, 1.6 Å for Cd and 1.7 Å for Ge", "note": "The lattice lengths are the unstrained crystal's, and the bare levels the strained film's.", "hse06_gap_eV": 0.83, "r2scan_rvv10_gap_without_spin_orbit_coupling_eV": 0.17, "spin_orbit_coupling_included": true, "bare_ionisation_energy_eV": 5.23, "bare_electron_affinity_eV": 4.4}, "fit": "1 cell of Cu₂CdGeSe₄(001) on 1 of BaSrTi₂O₆(110), with [100] along [1-11], in 31.3 Å² and 82 atoms; the film is strained by −2.6% and −3.1% in the plane and +4.0% along its normal", "values": {"valence_offset_eV": 1.89, "conduction_offset_eV": -0.59, "work_of_separation_J_per_m2": 0.86, "shortest_distance_across_A": 1.92, "interface_dipole_eV": -0.2, "alignment": "straddling (type I), with the lower conduction edge in Cu₂CdGeSe₄ and the higher valence edge in Cu₂CdGeSe₄"}, "standard_errors": {"work_of_separation_J_per_m2": 0.03, "valence_offset_eV": 0.41, "conduction_offset_eV": 0.41, "interface_dipole_eV": 1.17, "shortest_distance_across_A": 0.01}, "definitions": {"valence_offset_eV": "The film's valence edge less the substrate's.", "conduction_offset_eV": "The film's conduction edge less the substrate's.", "work_of_separation_J_per_m2": "The energy to part the interface into two relaxed slabs, with the film still strained.", "shortest_distance_across_A": "The shortest distance between an atom of the substrate and one of the film.", "interface_dipole_eV": "How far joining raises the film's levels against the substrate's, from where a common vacuum level puts them.", "standard_errors": "Rough allowances for tied endings, a field in a slab, charge in r²SCAN's bands or a semimetal's gap on the k-mesh. They aren't statistical, and leave out the method's own error."}, "search": ["the learned potential PET-MAD, with D3's dispersion, relaxed 32 placings of 2 pairs of endings, and has a work of separation of 0.85 J/m² for this one", "BaSrTi₂O₆ ends, before relaxing and in one cell of its face, in Ti₂O₄, BaSrO₂ at 2.0 Å", "Cu₂CdGeSe₄ ends, before relaxing and in one cell of its face, in Cu, Se₂ at 1.3 Å, CdGe at 2.8 Å (the cut goes through a plane of Cu₂, and leaves it partly filled, with Cu)", "BaSrTi₂O₆'s indices are on its ordered cell's axes, and its (110) is the (100) face of its parent perovskite"], "other_endings": ["in the same DFT with BaSrTi₂O₆ ending in BaSrO₂, Ti₂O₄ at 2.0 Å, which ranks 0.07 J/m² behind: valence offset +1.08 eV, conduction offset −1.40 eV, dipole +2.14 eV and work of separation 0.79 J/m², with a bare ionisation energy of 4.17 eV for BaSrTi₂O₆ and Cu–O nearest across (its joined cell's furthest atom, of Cu, moved 0.40 Å; less sure, for a rearranged bare slab)", "another pair of endings ties with the first, in this ranking or in the potential's alone, so its values could have come first"], "bonding": "shortest distance across 1.92 Å (Cu–O, the film's atom first); contacts within 1.17 times their covalent radii and 0.7 Å of both atoms' shortest: Cu–O 3.2 per nm² at 1.92 Å, Se–Ti 6.4 per nm² at 2.89–2.91 Å", "structure": {"cell_A": [[5.592, 0.0, 0.0], [-0.029, 5.591, 0.0], [0.0, 0.0, 56.0]], "symbols": "Ba Sr O O O Ti Ti O O O Ba Sr O O O Ti Ti O O O Ba Sr O O O Ti Ti O O O Ba Sr O O O Ti Ti O O O Ba Sr O O O Ti Ti O O O Cu Se Se Cd Ge Se Se Cu Cu Se Se Cd Ge Se Se Cu Cu Se Se Cd Ge Se Se Cu Cu Se Se Cd Ge Se Se Cu", "substrate_atoms": 50, "positions_from_the_learned_potential_A": [[2.77, 2.82, 7.59], [0.0, 0.01, 7.88], [2.72, 0.03, 7.6], [5.54, 2.87, 7.6], [1.34, 4.23, 9.54], [2.79, 0.01, 9.5], [-0.01, 2.8, 9.5], [4.12, 4.24, 9.52], [1.35, 1.45, 9.53], [4.15, 1.43, 9.51], [5.57, 0.02, 11.56], [2.78, 2.81, 11.55], [5.51, 2.84, 11.53], [2.75, 0.06, 11.53], [4.13, 1.45, 13.48], [-0.01, 2.79, 13.49], [2.77, 5.59, 13.49], [1.33, 1.46, 13.49], [4.11, 4.25, 13.49], [1.32, 4.25, 13.49], [2.76, 2.82, 15.46], [5.58, 0.01, 15.46], [2.74, 0.05, 15.46], [5.53, 2.85, 15.46], [1.32, 4.25, 17.42], [2.77, 5.59, 17.43], [-0.01, 2.79, 17.43], [4.11, 4.25, 17.43], [1.33, 1.46, 17.43], [4.13, 1.45, 17.43], [5.57, 0.02, 19.4], [2.77, 2.8, 19.4], [5.52, 2.84, 19.4], [2.75, 0.06, 19.4], [4.15, 1.47, 21.36], [5.55, 2.75, 21.35], [2.75, 5.54, 21.34], [1.33, 1.48, 21.37], [4.1, 4.27, 21.35], [1.34, 4.27, 21.37], [2.75, 2.81, 23.37], [-0.02, 5.56, 23.43], [2.75, 0.03, 23.34], [5.52, 2.9, 23.34], [1.29, 4.29, 25.28], [2.83, 5.58, 25.22], [5.57, 2.7, 25.22], [4.09, 4.31, 25.34], [1.28, 1.47, 25.24], [4.14, 1.45, 25.24], [4.05, 1.5, 48.41], [2.62, 3.21, 48.33], [5.46, 5.4, 48.33], [1.26, 1.51, 46.83], [4.04, 4.3, 46.75], [2.76, 0.02, 45.23], [5.35, 2.99, 45.23], [1.25, 4.3, 43.91], [4.06, 1.5, 43.91], [5.56, 0.21, 42.59], [2.55, 2.8, 42.59], [4.04, 4.3, 41.04], [1.26, 1.5, 41.05], [5.55, 2.8, 39.51], [2.56, 0.21, 39.51], [4.06, 1.5, 38.17], [1.24, 4.3, 38.18], [2.75, 3.0, 36.85], [5.36, 0.0, 36.85], [1.26, 1.5, 35.3], [4.04, 4.3, 35.31], [2.77, 0.0, 33.77], [5.34, 3.0, 33.77], [1.25, 4.29, 32.44], [4.06, 1.5, 32.42], [5.58, 0.21, 31.13], [2.54, 2.8, 31.12], [4.03, 4.32, 29.6], [1.25, 1.51, 29.57], [5.41, 2.7, 28.1], [2.68, 0.33, 28.1], [1.22, 4.31, 27.21]], "relaxed_positions_A": [[2.77, 2.82, 7.59], [0.0, 0.01, 7.88], [2.72, 0.03, 7.6], [5.54, 2.87, 7.6], [1.34, 4.23, 9.54], [2.79, 0.01, 9.5], [-0.01, 2.8, 9.5], [4.12, 4.24, 9.52], [1.35, 1.45, 9.53], [4.15, 1.43, 9.51], [5.57, 0.02, 11.56], [2.78, 2.81, 11.55], [5.51, 2.84, 11.53], [2.75, 0.06, 11.53], [4.13, 1.45, 13.48], [-0.01, 2.79, 13.49], [2.77, 5.59, 13.49], [1.33, 1.46, 13.49], [4.11, 4.25, 13.49], [1.32, 4.25, 13.49], [2.76, 2.82, 15.46], [5.58, 0.01, 15.46], [2.74, 0.05, 15.46], [5.53, 2.85, 15.46], [1.32, 4.25, 17.42], [2.77, 5.59, 17.43], [-0.01, 2.79, 17.43], [4.11, 4.25, 17.43], [1.33, 1.46, 17.43], [4.13, 1.45, 17.43], [5.57, 0.02, 19.4], [2.77, 2.8, 19.4], [5.52, 2.84, 19.4], [2.75, 0.06, 19.4], [4.13, 1.47, 21.36], [5.57, 2.76, 21.36], [2.76, 5.55, 21.35], [1.33, 1.47, 21.37], [4.11, 4.27, 21.36], [1.34, 4.26, 21.36], [2.75, 2.82, 23.38], [-0.02, 5.56, 23.43], [2.74, 0.03, 23.34], [5.52, 2.9, 23.34], [1.28, 4.27, 25.28], [2.85, 5.6, 25.22], [5.58, 2.7, 25.23], [4.08, 4.3, 25.35], [1.28, 1.46, 25.24], [4.14, 1.44, 25.21], [4.05, 1.52, 48.43], [2.62, 3.22, 48.35], [5.46, 5.41, 48.35], [1.26, 1.52, 46.86], [4.04, 4.31, 46.78], [2.76, 0.03, 45.25], [5.35, 3.0, 45.25], [1.25, 4.31, 43.93], [4.05, 1.52, 43.94], [5.56, 0.22, 42.61], [2.55, 2.81, 42.61], [4.04, 4.31, 41.06], [1.26, 1.51, 41.07], [5.55, 2.81, 39.53], [2.56, 0.22, 39.53], [4.06, 1.52, 38.2], [1.24, 4.31, 38.2], [2.75, 3.02, 36.87], [5.36, 0.01, 36.87], [1.26, 1.51, 35.33], [4.04, 4.31, 35.33], [2.77, 0.01, 33.79], [5.34, 3.02, 33.79], [1.25, 4.31, 32.48], [4.06, 1.51, 32.46], [5.58, 0.22, 31.16], [2.54, 2.81, 31.16], [4.03, 4.32, 29.63], [1.25, 1.52, 29.6], [5.42, 2.71, 28.11], [2.68, 0.34, 28.11], [1.24, 4.33, 27.19]], "largest_force_eV_per_A": 0.013}, "notes_on_the_results": {"known_limit": "Our DFT code often warns that a k-mesh, which is shifted off Γ, lacks the crystal's symmetry. For 107 bulk crystals with that warning, the HSE06 gaps were within 0.1 eV of VASP's. Its effect on the slabs is untested. ", "warnings": ["Cu₂CdGeSe₄'s bare levels, and so the dipole, are those of its partly filled plane, and may be far from a real surface's. So may the line-up, where the crystals hardly bond.", "Alone, the slab of Cu₂CdGeSe₄ has rearranged, moving an atom of Cu by 1.2 Å. Its bare levels are that slab's, and the work is measured against it."]}, "run_times": ["structure search with the learned potential PET-MAD and D3 (82 atoms): 219 s on 16 vCPUs (Intel Xeon).", "r²SCAN+rVV10 potentials and edges of a bulk crystal in our DFT code, 2 runs (8 to 10 atoms): 10 to 15 s each on 16 vCPUs (AMD EPYC).", "HSE06 band edges of a bulk crystal in our DFT code, 2 runs (8 to 10 atoms): 11 to 19 s each on 16 vCPUs (AMD EPYC).", "r²SCAN+rVV10 relaxation of a slab in our DFT code, 5 runs (32 to 82 atoms): 57 to 583 s each on 16 vCPUs (Intel Xeon).", "r²SCAN+rVV10 single point of a slab in our DFT code, 5 runs (32 to 82 atoms): 34 to 159 s each on 16 vCPUs (Intel Xeon)."]}